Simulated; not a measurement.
{"formula": "GeO", "space_group": "Pca2_1", "property": "Raman spectrum", "method": {"name": "harmonic modes at Γ, from force constants by displacements in r²SCAN+rVV10, and Born charges and Raman tensors by perturbation theory in r²SCAN, with Placzek's formula for a powder's areas at 532 nm and 300 K, off resonance", "program": "The DFT code, with our own scripts for the modes, their symmetries and their areas", "known_error": "In our tests on 40 insulators, half of 110 measured Raman lines were met within 1.4%, and nine in ten within 7%; the line of largest area was the one that is measured strongest in 8 of 10 crystals (whose spectra we took from memory), and no efficiency was set against a measured one."}, "notes": ["Strongest means of largest area. Widths aren't calculated, and a narrow line may stand taller.", "Only a few kinds of bond are examined in naming a mode's motion, so it may also stretch others.", "Stability away from Γ wasn't calculated.", "The remaining notes are on the crystal's structure and ground state.", "The gap in r²SCAN+rVV10 is typically 20 to 30% too narrow, by our tests."], "caution": "Some of these results are doubtful; see the notes after them.", "values": {"lines_allowed_by_symmetry": 21, "strongest_line_cm-1": 276, "strongest_line_percent_of_area": 61, "strongest_line_efficiency_1e-9_per_cm_per_sr": 1200, "total_efficiency_1e-9_per_cm_per_sr": 1900, "lines": [{"frequency_cm-1": 115, "symmetry": "B1", "area_percent_of_strongest": "<1", "kinetic_energy_and_motion": "Ge 70%, O 30%"}, {"frequency_cm-1": 120, "symmetry": "A2", "area_percent_of_strongest": "<1", "kinetic_energy_and_motion": "Ge 82%, O 18%"}, {"frequency_cm-1": 134, "symmetry": "A1", "area_percent_of_strongest": 2, "kinetic_energy_and_motion": "Ge 93%"}, {"frequency_cm-1": 152, "symmetry": "B2", "area_percent_of_strongest": 16, "kinetic_energy_and_motion": "Ge 95%"}, {"frequency_cm-1": 177, "symmetry": "A2", "area_percent_of_strongest": 14, "kinetic_energy_and_motion": "Ge 95%"}, {"frequency_cm-1": 199, "symmetry": "A1", "area_percent_of_strongest": 7, "kinetic_energy_and_motion": "O 91%"}, {"frequency_cm-1": 202, "symmetry": "A2", "area_percent_of_strongest": "<1", "kinetic_energy_and_motion": "Ge 88%"}, {"frequency_cm-1": 248, "symmetry": "B2", "area_percent_of_strongest": 2, "kinetic_energy_and_motion": "Ge 96%"}, {"frequency_cm-1": 254, "symmetry": "B1", "area_percent_of_strongest": 3, "kinetic_energy_and_motion": "Ge 99%"}, {"frequency_cm-1": 276, "symmetry": "A1", "area_percent_of_strongest": 100, "kinetic_energy_and_motion": "Ge 92%"}, {"frequency_cm-1": 305, "symmetry": "B1", "area_percent_of_strongest": 1, "kinetic_energy_and_motion": "O 65%, Ge 35%"}, {"frequency_cm-1": 312, "symmetry": "A2", "area_percent_of_strongest": 5, "kinetic_energy_and_motion": "O 75%, Ge 25%"}, {"frequency_cm-1": 324, "symmetry": "B2", "area_percent_of_strongest": "<1", "kinetic_energy_and_motion": "O 89%"}, {"frequency_cm-1": 418, "symmetry": "A1", "area_percent_of_strongest": "<1", "kinetic_energy_and_motion": "O 90%; stretches Ge–O"}, {"frequency_cm-1": 442, "symmetry": "B1", "area_percent_of_strongest": "<1", "kinetic_energy_and_motion": "O 89%; stretches Ge–O"}, {"frequency_cm-1": 453, "symmetry": "A1", "area_percent_of_strongest": 3, "kinetic_energy_and_motion": "O 86%; stretches Ge–O"}, {"frequency_cm-1": 508, "symmetry": "A2", "area_percent_of_strongest": 1, "kinetic_energy_and_motion": "O 95%; stretches Ge–O"}, {"frequency_cm-1": 509, "symmetry": "B2", "area_percent_of_strongest": "<1", "kinetic_energy_and_motion": "O 91%; stretches Ge–O"}, {"frequency_cm-1": 542, "symmetry": "B2", "area_percent_of_strongest": "<1", "kinetic_energy_and_motion": "O 92%; stretches Ge–O"}, {"frequency_cm-1": 569, "symmetry": "A2", "area_percent_of_strongest": 6, "kinetic_energy_and_motion": "O 94%; stretches Ge–O"}, {"frequency_cm-1": 582, "symmetry": "B1", "area_percent_of_strongest": "<1", "kinetic_energy_and_motion": "O 96%; stretches Ge–O"}], "optical_modes_by_where_symmetry_allows_them": {"Raman": "6A2", "Raman and infrared": "5A1 + 5B1 + 5B2"}, "mean_electronic_permittivity": 5.13}, "structure": {"cell": {"a": 5.054, "b": 5.268, "c": 4.739}, "sites": [["Ge", "4a", 0.0372, 0.22, 0], ["O", "4a", 0.1232, 0.0951, 0.369]], "relaxed_in": "r²SCAN+rVV10", "starting_structure": "a guess, made by putting other elements into another crystal's structure, and relaxing or resizing it with learned potentials"}, "ground_state": {"method": "r²SCAN+rVV10", "program": "dft", "energy_above_hull_meV_per_atom": 170, "magnetic_order": "none"}, "notes_on_the_results": {"notes": ["In the vibration at 276 cm⁻¹, with the largest move of an atom taken as 0.1 Å, the first-order changes of length include +0.01 to +0.13 Å for Ge–O (1.92 to 1.95 Å long, and changing most at 1.95).", "With a least direct gap of only 2.26 eV in r²SCAN+rVV10, the Raman strengths are rough, and in our test a gap of 1.2 eV gave ZnO the wrong strongest line. They grow fast as a gap narrows, so any error in the gap shows in them, and a laser of 2.33 eV that is near the real gap, or above it, gives other strengths, by resonance.", "Polar modes are given at their transverse frequencies, with only the Raman area that is scattered within about 15 cm⁻¹ of those. Their longitudinal and oblique waves scatter at other frequencies, up to 657 cm⁻¹, and are left out of the lines, the total and the shares."]}, "run_times": {"this_property": ["r²SCAN+rVV10 finite-difference Γ-point phonons with their ground state (8 atoms, 108 k-points): 27 s on 16 vCPUs (AMD EPYC).", "r²SCAN DFPT permittivity and Born charges with their ground state (8 atoms, 108 k-points, further k-points of its own for the field's response): 10 s on 16 vCPUs (AMD EPYC).", "r²SCAN DFPT Raman tensors and χ⁽²⁾ with their ground state (8 atoms, 5×5×5 k-mesh, further k-points of its own for the field's response): 52 s on 16 vCPUs (AMD EPYC).", "Together these used 24 vCPU-minutes."]}}